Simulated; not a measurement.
{"formula": "Pt3SnSb5", "space_group": "P2/m", "property": "orbital make-up of the electronic states", "method": {"name": "r²SCAN, with Löwdin's projections of the states", "program": "our DFT code", "known_error": "In our tests on 61 crystals, our DFT code and VASP agreed within 0.05 eV on a centre and 1 point on a share nine times in ten, but another choice of orbitals often changes a share by 10 to 60% of itself, and typically moves a centre by 0.1 eV, or by 0.3 for an early metal's d and 0.7 for a metal's p."}, "notes": ["Our DFT code projects the states on free atoms' orbitals, made orthogonal by Löwdin's method, and our own script averages over energy, so counts and shares are approximate.", "A shell's centre is the mean energy of the middle 80% of its filled states, over all its element's atoms, and its marks are the means around their 10% and 90% points. Its count includes its share of the bonds, so a formally empty shell has one too.", "Energies are from the Fermi level, and states are counted down to −12 eV, or −17 for Sn 5s, Sn 5p, Sb 5s and Sb 5p. A shell may have gaps between its marks, so its centre is a mean and needn't be a level. Weight in a distant band can pull a mark far out, and the centre too.", "Densities of states are of both spins, and are converged to about 5%, except beside narrow peaks and in dips. Those at the Fermi level are averaged over about 0.1 eV, so beside a steep edge they take in its tail.", "The rest of the states lies in shells that aren't named, such as most elements' outer s, or in no orbital, as between the atoms. Most metals' empty p shells aren't projected on, so their neighbours' counts and shares take in part of that weight.", "These states are calculated without spin–orbit coupling, which would split Pt 5d, Sb 5p and Sn 5p."], "values": {"filled_shells": {"Pt 5d": {"electrons_per_atom": 9.0, "centre_eV": -4.08, "lower_mark_eV": -5.9, "upper_mark_eV": -2.6}, "Sn 5s": {"electrons_per_atom": 1.6, "centre_eV": -7.2, "lower_mark_eV": -9.8, "upper_mark_eV": -2.7}, "Sn 5p": {"electrons_per_atom": 2.5, "centre_eV": -3.12, "lower_mark_eV": -7.9, "upper_mark_eV": -0.7}, "Sb 5s": {"electrons_per_atom": 1.7, "centre_eV": -9.59, "lower_mark_eV": -11.6, "upper_mark_eV": -4.0}, "Sb 5p": {"electrons_per_atom": 3.3, "centre_eV": -3.46, "lower_mark_eV": -7.0, "upper_mark_eV": -0.9}}, "states_at_the_fermi_level_per_eV_per_atom": 0.22, "mean_states_per_eV_per_atom_in_ranges_from_the_fermi_level": {"−1.5 to 0 eV": 0.42, "−0.3 to 0 eV": 0.24, "0 to 0.3 eV": 0.21, "0 to 1.5 eV": 0.3}, "shares_at_the_fermi_level_percent": {"Sb 5p": 63, "Pt 5d": 12, "Sn 5p": 11, "Sb 5s": 6, "Sn 5s": 1, "the rest": 7}, "states_at_the_fermi_level_per_eV_per_atom_of_its_element": {"Pt 5d": 0.076, "Sn 5s": 0.02, "Sn 5p": 0.22, "Sb 5s": 0.024, "Sb 5p": 0.25}}, "structure": {"cell": {"a": 6.569, "b": 4.035, "c": 16.104, "beta": 90.53}, "sites": [["Pt", "1a", 0, 0, 0], ["Pt", "1h", 0.5, 0.5, 0.5], ["Pt", "2m", 0.0033, 0, 0.6653], ["Pt", "2n", 0.5009, 0.5, 0.1648], ["Sn", "2m", 0.3617, 0, 0.2624], ["Sb", "2m", 0.3664, 0, 0.9304], ["Sb", "2m", 0.3716, 0, 0.5967], ["Sb", "2n", 0.1305, 0.5, 0.098], ["Sb", "2n", 0.1318, 0.5, 0.4294], ["Sb", "2n", 0.1352, 0.5, 0.7617]], "relaxed_in": "r²SCAN", "starting_structure": "a guess, made by putting other elements into another crystal's structure, and relaxing or resizing it with learned potentials"}, "ground_state": {"method": "r²SCAN", "program": "our DFT code", "energy_above_hull_meV_per_atom": 0, "magnetic_order": "none"}, "notes_on_the_results": {"notes": ["Within 1.5 eV of the Fermi level the density of states, per eV and atom and averaged over about 0.1 eV, is highest (0.65) at the lower end of that range. Within 1.5 eV of the Fermi level it is lowest (0.18) at +0.35 eV."]}, "run_times": {"this_property": ["Our DFT code, r²SCAN single point with density of states (18 atoms, 162 k-points, 640-point k-mesh for the density of states): 1.9 min on 16 vCPUs (Intel Xeon)."]}}